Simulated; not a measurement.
{"title": "Diffusion of Mg through TaB₂, as an interstitial", "series": ["Guests in TaB₂, between the sites", "Mg in conducting borides, oxides and phosphides, between the sites"], "method": "Plane-wave PAW DFT in our DFT code, in a neutral periodic cell of the ideal crystal, of fixed size, at 0 K, with no zero-point energy or spin–orbit coupling. The learned potential PET-OMat-S 1.0 proposed starting structures, and gives none of the values. r²SCAN relaxed them with quicker settings: a 2×2×2 k-mesh, a smearing of 0.2 eV, coarser grids, larger cores for a host's late metals, and plane waves that fade out around 390 eV. r²SCAN's energies are single points at those structures, on a 6×6×5 mesh (interpolated from a coarser one) with that cutoff at 390 eV and a search for lower electronic and magnetic states, and are extrapolated from a smearing of 0.1 eV to none. PBEsol, RPBE and optB86b-vdW gave single points on the coarse mesh, with spin only where r²SCAN has moments and with those structures stretched to each one's own lattice, and take r²SCAN's correction for the mesh. Tantalum has 13 valence electrons.", "search": "The potential found 29 forms and tried 102 paths between them. r²SCAN then made 30 relaxations, screened the saddles that could matter by single points, and made 25 climbing-image elastic bands, from bent starts. No saddle's vibrations were calculated. The search lets the guest push out a host atom that stays near, but adds no other defect to the ideal crystal. This is diffusion through the perfect lattice, while in a real film grain boundaries are often much faster.", "definitions": "The migration barrier is the highest saddle of the lowest path found on which the guest can travel without end, over the defect's lowest form. The highest saddle over the guest's own element is the solution energy plus the barrier. The guest comes from hexagonal close-packed Mg. A relaxation volume is by how much the defect would swell the crystal at a fixed shape (which the bulk modulus also assumes), and directions are on the conventional cell's three axes.", "known_errors": "Interstitials' barriers in compounds haven't been checked against measurements. In tests, a final mesh 1.6 times as dense moved 9 barriers by 0.01 eV on average (0.4% of their size, and 0.03 eV at most), and 21 vacancies' formation energies by 0.03 eV on average (1.4% of their size, and 0.13 eV at most). Cells of twice the size moved 14 barriers by 0.09 eV on average (3.0% of their size, and 0.39 eV at most), and 12 vacancies' formation energies by 0.07 eV on average (2.3% of their size, and 0.29 eV at most). VASP in our DFT code's place moved 7 barriers by 0.01 eV on average (0.3% of their size, and 0.02 eV at most), and 4 vacancies' formation energies by 0.01 eV on average (0.3% of their size, and 0.02 eV at most). The search can miss a lower path or form. Of 53 routes that a test searched again, twice as hard and with other potentials, 4 ended with a saddle or a resting form over 0.1 eV lower, and 2 with one that much higher, by up to 23% of the barrier. ", "host": {"name": "TaB₂", "structure": "AlB₂ type", "space_group": "P6/mmm (191)", "r²SCAN lattice constants, Å": [3.09, 3.09, 3.304], "r²SCAN bulk modulus, GPa": 315, "supercell": "192 sites, at least 12.36 Å from their images", "formation energy, eV per atom": {"r²SCAN": -0.68, "PBEsol": -0.71, "RPBE": -0.63, "optB86b-vdW": -0.66}, "r²SCAN mean Bader charges, e": {"Ta": 1.53, "B": -0.76}}, "values": {"migration barrier, eV": {"r²SCAN": 3.26, "PBEsol": 3.07, "RPBE": 3.22, "optB86b-vdW": 3.08}, "solution energy, eV": {"r²SCAN": 9.7, "PBEsol": 9.93, "RPBE": 9.39, "optB86b-vdW": 9.46}, "highest saddle over the guest's own element, eV": {"r²SCAN": 12.96, "PBEsol": 13.0, "RPBE": 12.61, "optB86b-vdW": 12.54}, "directions": "That barrier is for travel within the (0 0 1) plane or any equivalent.", "migration barrier in all three dimensions (an upper bound), eV": {"r²SCAN": 3.55, "PBEsol": 3.35, "RPBE": 3.43, "optB86b-vdW": 3.39}, "with the guest never resting on a host atom's site": {"lowest such form over the lowest of all, eV": {"PBEsol": 2.71, "RPBE": 2.56, "optB86b-vdW": 2.57}, "migration barrier from that form, eV": {"PBEsol": 0.37, "RPBE": 0.66, "optB86b-vdW": 0.51}}}, "rates": {"about": "Each is log₁₀ of a rate in s⁻¹, as ν exp(−E/kT) with that functional's energy. ν is 4.2 THz, the frequency in a sine-shaped well of the limiting hop's r²SCAN height, length and mass. That leaves out the entropy and the number of equivalent hops, which can add two or more decades, and an error of 0.1 eV is 0.75 decades at 400 °C.", "one interstitial's passages over the highest saddle": {"100 °C": {"r²SCAN": -31.4, "PBEsol": -28.9, "RPBE": -30.9, "optB86b-vdW": -29.0}, "400 °C": {"r²SCAN": -11.8, "PBEsol": -10.4, "RPBE": -11.5, "optB86b-vdW": -10.4}, "800 °C": {"r²SCAN": -2.7, "PBEsol": -1.8, "RPBE": -2.5, "optB86b-vdW": -1.8}}}, "the lowest form, in r²SCAN": {"form": "The guest is on a site of B, 0.09 Å from its centre. Empty or shared site: B (1.7 Å from the guest). An atom of B (2.0 Å from the guest) lies off the sites, 1.58 Å from an atom of B. An atom of B (2.0 Å from the guest) lies off the sites, 1.58 Å from an atom of B.", "guest's nearest atoms' distances, Å": {"B": [2.03, 2.03, 2.03, 2.03], "Ta": [2.61, 2.61, 2.63, 2.63, 2.63, 2.63]}, "guest's Bader charge, e": 1.54, "guest's Bader volume, Å³": 4.0, "guest's moment, μB": 0.0, "relaxation volume, Å³": 23.6, "atoms around the guest (x y z from it, Å)": "B 0.00 -1.87 -0.79; B 0.00 -1.87 0.79; B -1.71 1.09 0.00; B 1.71 1.09 0.00; Ta 0.00 1.96 -1.72; Ta 0.00 1.96 1.72; Ta -1.63 -0.81 -1.90; Ta 1.63 -0.81 -1.90; Ta 1.63 -0.81 1.90; Ta -1.63 -0.81 1.90; B -1.41 -2.53 0.00; B 1.41 -2.53 0.00; B -3.09 0.08 0.00; B 3.09 0.08 0.00; B -1.57 2.80 0.00; B 1.57 2.80 0.00; B 0.00 0.10 -3.34; B 0.00 0.10 3.34; B -3.02 -1.68 0.00; B 3.02 -1.68 0.00"}, "the highest saddle, in r²SCAN": {"on a hop in which": "the guest moves 1.54 Å", "guest's nearest atoms' distances, Å": {"B": [1.91, 2.11, 2.15, 2.31, 2.31, 2.45], "Ta": [2.23, 2.23, 2.39]}, "guest's Bader charge, e": 1.52, "guest's Bader volume, Å³": 3.9, "guest's moment, μB": 0.0, "relaxation volume, Å³": 22.1, "atoms around the guest (x y z from it, Å)": "B 0.00 0.28 1.89; B -0.01 0.28 -2.09; B 0.00 -1.52 1.52; Ta 2.02 -0.80 -0.53; Ta -2.02 -0.79 -0.53; B 1.49 1.12 1.36; B -1.50 1.11 1.36; Ta -0.01 2.33 -0.50; B 0.00 -1.50 -1.94; B 1.57 1.16 -2.00; B -1.58 1.16 -2.00; B 1.54 -2.37 1.34; B -1.55 -2.37 1.34; Ta 0.00 -3.23 -0.32; B 3.07 0.25 1.33; B -3.08 0.25 1.33"}, "path": {"about": "Energies here are r²SCAN's with the quicker settings, over form A, which is the lowest with the final ones. These hops can be repeated without end, and each round advances the guest by 1.55 Å along [1 1 0] on average.", "forms": {"A": {"energy, eV": 0.0, "form": "The guest is on a site of B, 0.09 Å from its centre. Empty or shared site: B (1.7 Å from the guest). An atom of B (2.0 Å from the guest) lies off the sites, 1.58 Å from an atom of B. An atom of B (2.0 Å from the guest) lies off the sites, 1.58 Å from an atom of B."}, "B": {"energy, eV": 3.05, "form": "The guest lies off the sites, 1.27 Å from the nearest."}}, "hops": [{"from": "B", "to": "B", "in which": "the guest moves 1.54 Å", "top, eV": 3.26}]}, "notes_on_the_results": {"doubts": ["In r²SCAN this ideal crystal would gain by forming vacancies at any chemical potentials, so a real one probably differs from it, and nothing is given for an equilibrium."]}, "run_times": ["r²SCAN relaxation of the perfect supercell, in our DFT code (192 atoms): 106 s on 16 vCPUs (AMD EPYC).", "r²SCAN single points at the full cutoff, on the fine mesh with a search for lower electronic states, and on the coarse mesh, in our DFT code (192 atoms): 793 s on 16 vCPUs (AMD EPYC).", "single points in PBEsol, RPBE, optB86b-vdW, in our DFT code (192 atoms): 202 s on 8 vCPUs (AMD EPYC).", "relaxations of a reference crystal or molecule in each functional, in our DFT code, 8 runs (1 to 36 atoms): 5 to 49 s each on 8 vCPUs (AMD EPYC).", "a search for forms and paths with the learned potential PET-OMat-S 1.0, which only proposes structures (193 atoms): 3,420 s on 8 vCPUs (AMD EPYC).", "a stretch of the search for the lowest path, which is many r²SCAN relaxations and elastic bands, in our DFT code (193 atoms): 968 s on one H100.", "r²SCAN single points at the full cutoff, on the fine mesh with a search for lower electronic states, and on the coarse mesh, in our DFT code, 5 runs (193 atoms): 32 to 47 s each on one H100.", "single points in PBEsol, RPBE, optB86b-vdW, in our DFT code (193 atoms): 37 s on one H100."]}